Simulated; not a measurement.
{"reaction": "Ru(CH3)Cp(CO)2 + OH → Ru(CH2)Cp(CO)2 + H2O", "what": "Abstraction in the gas: OH takes H from C.", "abbreviations": {"Cp": "cyclopentadienyl, C5H5"}, "about": "One reaction of two uncharged molecules in the gas. The first is a precursor for atomic layer or chemical vapour deposition, a fragment of one or the product of its earlier exchanges, and the other a co-reactant, etchant, by-product or radical that it may meet. Such reactions run where doses overlap, and are only analogues of those on a surface. The reaction was listed by rule, so the same pair may react faster in another way, and its molecules may never have been made. Each is taken as a monomer, though some, such as BH3 and many of Al's, dimerise. Formulas show which atoms are joined, and no multiple bonds.", "method": {"program": "PySCF 2.15.1, in Gaussian basis sets with density fitting. Elements beyond Kr have scalar-relativistic core potentials, and lighter ones no relativity.", "search": "The learned potential OrbMol-v2 searched each molecule's shapes, conformers and spins. It sought the path from random guesses with the bonds half made, and by drawing the free molecules together, and followed each saddle down on both sides. Isomers of one complex are taken to interconvert freely.", "structures": "The lowest few forms of each molecule and the lowest path's saddles were relaxed in ωB97X-D3(BJ), in def2-TZVP with def2-SVP on C and H. So were that path's intermediates, and the reactants' complex and the deepest one where the potential binds them by over 34 kJ/mol, in one whole spin. That functional also gave the harmonic vibrations (by finite differences), the dipoles, the Mayer bond orders and the Hirshfeld charges, whose free atoms are spherical, spin-restricted Hartree–Fock ones.", "energies": "Single points on those structures in def2-TZVPD, with no counterpoise correction. ωB97M-V is the main method, and each molecule has the spin that is lowest in it. Open shells are unrestricted, and so is a singlet saddle, pair's complex or molecule with a partly filled d shell, where ωB97X-D3(BJ) finds that lower. Those states were tested for stability only in that functional, from which the others start. The d⁰ molecules of Cr, Ru and Os were tested too, unless a doubt says otherwise, but are taken as open shells only where all four functionals prefer that by 8 kJ/mol or more, since exact exchange favours it. Other singlet molecules are restricted and untested. r²SCAN has no exact exchange, and usually puts barriers too low. Spin–orbit coupling is left out, but for the levels of free O, OH and halogen atoms, which are from separate first-order PBE0 runs in our DFT code.", "thermal_terms": "Ideal gases at 1 bar, of rigid rotors with unscaled harmonic vibrations, each in one conformer. The entropy of modes under about 100 cm⁻¹ is damped by Grimme's formula. All the methods share these terms.", "rates": "Transition-state theory from the free reactants over each saddle, with Eckart's tunnelling. That is in series with their meeting, as hard spheres 5 Å across, and with the products' parting, by detailed balance with such a meeting (or for a single product, with its falling apart at kT/h). They're forward rates, in the limit of high pressure, with any complex in a steady state. An error of 10 kJ/mol changes one eightfold at 300 °C. The shared entropies' error can be tenfold too, and isn't in the spread."}, "known_errors": ["Against measurements on small molecules, ωB97M-V missed three of our five marks. Its reaction enthalpies are off by 7 kJ/mol on average (8%) in 27 cases with no transition metal, which passed, and by 20 (24%) in 14 with one, which missed. Its 16 rates of abstraction are off threefold on average, which passed. Its 12 other rates are off twentyfold, and their changes between like cases by 106%, which missed. The worst are its only two of transition metals: Ti(NMe2)4 with NH3 is ten million times too slow, for no known reason, and Fe(CO)4 with H2, which changes spin, 20,000 times too fast. Its 20 activation energies are off by 7 kJ/mol (42%), which missed. In that order CCSD(T), which lacks that Ti case, is off by 6%, 16%, elevenfold, eightfold and 21%. Four more cases have no calculated rate. Nearly all the rates are of silanes and germanes, and none is of Mo, W, Ru, Rh or Ir, nor of an exchange between centres, a silylation, an addition to an oxo or a transfer of O.", "In 47 random cases with a rate, most of them small, a separate search from other random starts gave one over ten times higher in 1 (2%), by 300,000 times, and over ten times lower in 2.", "DFT refines only the potential's lowest saddle for a stage, unless that fails. "], "molecules": {"Ru(CH3)Cp(CO)2": {"spin": "singlet", "reacting_bonds": ["C–H 1.10 Å, order 0.96"], "charges_e": ["Ru +0.33", "C -0.25"], "dipole_D": 3.07, "symmetry_number": 1}, "OH": {"spin": "doublet", "dipole_D": 1.75, "symmetry_number": 1}, "Ru(CH2)Cp(CO)2": {"spin": "doublet", "charges_e": ["Ru +0.33"], "dipole_D": 3.18, "symmetry_number": 1}, "H2O": {"spin": "singlet", "reacting_bonds": ["O–H 0.96 Å, order 1.00"], "dipole_D": 2.05, "symmetry_number": 2}}, "reaction_enthalpy_at_298_K_kJ_mol": {"ωB97M-V": -73.7, "PW6B95-D3(BJ)": -73.2, "PBE0-D3(BJ)": -75.5, "r²SCAN-D4": -81.4, "range": "8.2 kJ/mol, 11% of their mean size", "signs": "agree"}, "of_which_zero_point_kJ_mol": -3.9, "reaction_entropy_at_298_K_J_mol_K": 21.3, "ωB97M-V_reaction_free_energy_at_1_bar_kJ_mol": {"100 °C": -81.7, "200 °C": -83.9, "300 °C": -86.2, "400 °C": -88.5}, "paths": [{"whole_spin": "doublet", "tries": 88, "path": "The lowest found. A lower one may exist.", "stages": [{"no_barrier": "On the potential the free reactants can fall together into the products' complex with no barrier. ωB97X-D3(BJ) single points at 18 places on that approach, from -3 to -90 kJ/mol over those molecules in their lowest spins, show none over 4 kJ/mol, though one between two of them wouldn't show, and that functional and basis tend to bind more than ωB97M-V does."}], "lowest_complexes_found": [{"what": "the reactants' complex", "enthalpy_over_the_free_reactants_at_298_K_kJ_mol": {"ωB97M-V": -11.9, "PW6B95-D3(BJ)": -13.0, "PBE0-D3(BJ)": -12.4, "r²SCAN-D4": -16.6, "range": "4.7 kJ/mol, 35% of their mean size", "signs": "agree"}, "entropy_at_298_K_J_mol_K": -112.4, "parting": ["C–H 1.10 Å, order 0.95"], "forming": ["O–H 2.75 Å, order 0.00"], "charge_on_the_first_reactants_atoms_e": 0.04, "spin_on_them": 0.04}]}], "rates": {"no_saddle": "The methods enter only by the reaction's free energy, so their agreement says nothing of the rate's error.", "°C": [100, 200, 300, 400], "log10_rate_constant_cm3_per_molecule_and_s": {"hard spheres": [-9.3, -9.2, -9.2, -9.1]}, "ωB97M-V_log10_chance_per_collision": [0.0, 0.0, 0.0, 0.0], "ωB97M-V_limited_at_300_°C_by": "the reactants' meeting, so this is only a ceiling, and the need to line up can make the real rate far lower"}, "run_times": ["search over shapes, conformers and spins, with the learned potential OrbMol-v2, 4 runs (2 to 19 atoms): 9 to 166 s each on 4 vCPUs (AMD EPYC, Intel Xeon).", "ωB97X-D3(BJ) relaxations and vibrations, and single points in four functionals, in PySCF, 2 runs (18 to 19 atoms): 2,323 to 2,860 s each on 8 vCPUs (AMD EPYC, Intel Xeon).", "ωB97X-D3(BJ) relaxations and vibrations, and single points in four functionals, in PySCF, 2 runs (2 to 3 atoms): 7 to 18 s each on 4 vCPUs (AMD EPYC).", "search for a reaction's path, with the learned potential OrbMol-v2 (21 atoms): 811 s on 16 vCPUs (AMD EPYC).", "ωB97X-D3(BJ) single points along a path, in PySCF (21 atoms): 1,498 s on 8 vCPUs (AMD EPYC).", "ωB97X-D3(BJ) relaxation of a complex, its vibrations, and single points in four functionals, in PySCF (21 atoms): 6,580 s on 8 vCPUs (AMD EPYC)."]}